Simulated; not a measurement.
{"formula": "CuCm2O4", "space_group": "I4/mmm", "property": "plasma frequency and Fermi velocity", "method": {"name": "r²SCAN+U (U = 3 eV on Cu)", "program": "The DFT code and BoltzTraP2 26.3.1", "known_error": "In our tests on 28 metals, its plasma frequencies missed the measured ones by 13% in the median and were mostly too high, most of all in the magnets Fe and FeSn, at 1.7 and 2.6 times the measured."}, "notes": ["BoltzTraP2 interpolated the bands from 483 irreducible k-points. The sums over the Fermi surface are at 300 K, without spin–orbit coupling. The plasma frequency is Drude's, unscreened. All electrons are taken to have one mean free path λ, which isn't calculated. Correlations that make electrons heavier are left out.", "In reality an actinide's 5f bands are much changed by spin–orbit coupling and by correlation, which are left out, so these figures are only a rough guide wherever those bands reach the Fermi level.", "These figures depend on the U, and this method can leave a real Mott insulator metallic.", "These are the figures of the magnetic order that is given, and can change much with that order.", "The remaining notes are on the crystal's structure and ground state.", "Nearly all the compounds of Cm from which the hull is built are copies of like elements' compounds, so a missing competing phase is likelier than usual.", "r²SCAN+U can choose the wrong magnetic order, or give one to a crystal that really has none."], "caution": "Some of these results are doubtful; see the notes after them.", "values": {"plasma_frequency_eV": 0.98, "rms_fermi_velocity_1e5_m_per_s": 1.83, "resistivity_times_mean_free_path_1e-16_ohm_m2": 100, "lowest_plasma_frequency_eV": 0.44, "highest_plasma_frequency_eV": 1.16, "resistivity_times_mean_free_path_along_best_axis_1e-16_ohm_m2": 74.9, "resistivity_times_mean_free_path_along_worst_axis_1e-16_ohm_m2": 312}, "structure": {"cell": {"a": 3.929, "c": 12.118}, "sites": [["Cu", "2a", 0, 0, 0], ["Cm", "4e", 0, 0, 0.3516], ["O", "4c", 0, 0.5, 0], ["O", "4d", 0, 0.5, 0.25]], "relaxed_in": "r²SCAN+U (U = 3 eV on Cu)", "starting_structure": "a guess, made by putting other elements into another crystal's structure, with its cell estimated from like compounds, by learned potentials and a fit to DFT's volumes"}, "ground_state": {"method": "r²SCAN+U", "program": "dft", "energy_above_hull_meV_per_atom": 0, "magnetic_order": "antiferromagnetic"}, "notes_on_the_results": {"notes": ["The plasma frequency is 1.16 eV in the ab plane and 0.44 along c, with a root mean square of 0.98. On their own k-mesh, these sums have 0.15 states per eV and atom at the Fermi level.", "The resistivity times λ is 74.9 × 10⁻¹⁶ Ω m² in the ab plane and 312 along c, with a harmonic mean of 100.", "In this method it has few carriers, whose number rests on a slight overlap of the bands, so these figures are only rough.", "The remaining notes are on the crystal's structure and ground state.", "The crystal comes out as a metal with its U, which suits insulators: a U favours moments, and an order of charges or orbitals that would open a gap can be missed.", "Spin–orbit coupling takes the ground state's density of states at the Fermi level from 0.14 to 0.27 per eV per atom."]}, "run_times": {"this_property": ["r²SCAN+U single point with band energies, 5 runs (14 atoms, 512 k-points, spin-polarised): from 2.6 min (bands at 207 k-points) to 10 min (bands at 483 k-points) on 16 vCPUs, summing to 25 min.", "BoltzTraP2, band interpolation and Boltzmann transport, 3 runs (14 atoms, 6 bands): from 3 s (80 irreducible k-points) to 3 s (483 irreducible k-points) on 4 vCPUs, summing to 9 s.", "Together these used 6.8 vCPU-hours."]}}